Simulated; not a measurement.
{"property": "nucleation of a metal on a surface: a small cluster, flat against heaped", "metal": "W", "atoms": 3, "substrate": "bare β-Si₃N₄(0001)", "series": ["W clusters on bare β-Si₃N₄(0001), by the number of atoms", "Clusters of 3 atoms on bare β-Si₃N₄(0001), by the metal", "Clusters of 3 W atoms, by the substrate"], "slab": "The slab was cut from the bulk crystal, with five atomic planes. Its lowest layers are held at the bulk's places, and their cut bonds are capped with H. Its top was annealed with the learned potential PET-MAD-S 1.6, and r²SCAN+rVV10 then chose among several forms. Its cell has 123 atoms. This is the cleaved face, whose threefold Si and twofold N atoms have states in the gap. The crystal's own narrow channels run straight through the slab, to its held back. So a structure in which the slab's atoms have moved far can count some of that gain as binding.", "method": "Plane-wave PAW DFT, with a dipole correction, a 2×2 k-mesh and 0.03 eV of Gaussian smearing, from which the energies are extrapolated to none. r²SCAN+rVV10 (cutoff 510 eV) chose the structures. PBEsol (510 eV) and rev-vdW-DF2 (510 eV) relaxed those again wherever they give a value, with no wider search. All are on r²SCAN+rVV10's lattice. In the DFT code each final energy had a search for lower electronic states with collinear spins, which doesn't try every magnetic order. There is no spin–orbit, zero-point or thermal term, and no vibrations were calculated. The free atom is in each method's lowest state, which needn't be the real atom's.", "search": "The learned potentials PET-MAD-S v1.6.0 and PET-OMat-S v1.0.0 (with D3) and a third one relaxed 370 random, grown and altered starts, and any that split or came within 4.3 Å of its periodic image was dropped. r²SCAN+rVV10 at 450 eV on a 1×1 k-mesh shifted off Γ began to relax 12 of their low structures, and went on with 4, of which 3 had the full settings. A potential also chose some of the relaxations' steps, but every structure here ends on DFT's own forces (at most 0.06 eV/Å, or 0.08 in the other relaxed methods).", "definitions": "A cluster is heaped if an atom sits on top of others, or stands over 1.2 Å above one and clearly further from the slab, so an upright one counts. Any other is called flat, and can be tilted, puckered or even three-dimensional. Either may be a saddle. One under which a bond of the slab has parted counts apart, as reacted. Reactions, alloying and defects weren't searched for. But for their difference, the energies are of the lower of flat and heaped, and a positive binding is a gain.", "known_errors": "This method missed our own marks against measurements. In r²SCAN+rVV10, dimers' binding on metals had a median error of 47% (0.09 eV; always guessing the measured median gives 34%), too strong in 6 of 14, with the right sign in 10 of 11 changes over 0.1 eV. Lone atoms' binding, nearly all on metals, had a median error of 26% (0.53 eV; always guessing the measured median gives 15%), too strong in 21 of 26, with the right sign in 48 of 62 changes over 0.1 eV. Whether the flat cluster of six is the lower gave the observed wetting in 50 of 59 pairs, and wrongly said 'wets' in 9 and 'does not wet' in 0, while guessing that metals alone are wetted gets 50. No nitride, silica or passivated face was among these. A search of twice the effort from another seed, on 25 random pairs of this sort, ended over 0.1 eV lower for 8 of 129 structures and as much higher for 1 (by at most 1.2 eV, or 11% of that one's binding against free atoms). It found 6 forms that the first hadn't, and missed 3. With a denser mesh (and a metal one layer thicker) or a wider sheet, the binding per atom of 12 clusters of four against free atoms moved by at most 0.09 eV (2%). Heaped less flat moved by at most 0.11 eV (10% of its mean size), but for one case whose new search missed the lowest heap, by 2.0 eV.", "doubts": ["Some of these results are doubtful; see the notes after them."], "note": "Its heaped form reaches 1.5 Å deeper than the flat one, into the surface or a hollow of it, and so isn't a mound on top.", "energies_eV": {"heaped less flat, for the whole cluster (positive if flat is lower)": {"r²SCAN+rVV10": 0.89, "PBEsol": 0.52, "rev-vdW-DF2": 0.59}, "binding per atom, against lone adatoms": {"r²SCAN+rVV10": 0.13, "PBEsol": 0.19, "rev-vdW-DF2": 0.24}, "binding of the last atom, against a lone adatom": {"r²SCAN+rVV10": 0.39, "PBEsol": 0.02, "rev-vdW-DF2": 0.26}, "energy per atom over the bulk metal": {"r²SCAN+rVV10": 1.53, "PBEsol": 1.53, "rev-vdW-DF2": 1.43}, "binding per atom, against free atoms": {"r²SCAN+rVV10": 6.83, "PBEsol": 7.61, "rev-vdW-DF2": 7.3}}, "agreement_on_the_sign": {"heaped less flat, for the whole cluster (positive if flat is lower)": "all 3 methods agree", "binding per atom, against lone adatoms": "all 3 methods agree"}, "structures_in_r²SCAN+rVV10": {"surface_cell_ang": [[13.16, 0.0], [-6.58, 11.4]], "flat": {"shape": "planar", "raised_atoms": 0, "distances_between_neighbours_ang": [2.46, 2.46, 2.47], "each_atom's_nearest_in_the_slab_ang": ["N 1.98", "N 1.98", "N 1.95"], "heights_over_the_clean_slab's_highest_atom_but_H_ang": [1.23, 1.31, 1.21], "largest_move_of_a_slab_atom_but_H_ang": 0.44, "bader_charge_e": 1.83, "atoms'_Hirshfeld_moments_muB": [1.3, 0.7, -0.4], "moment_of_the_cell_muB": 2.0, "highest_filled_and_lowest_empty_level_on_the_mesh_from_the_vacuum_eV": [-4.73, -4.01], "binding_within_the_cluster_lifted_off_and_frozen_eV": 7.16, "binding_of_that_frozen_cluster_to_the_slab_eV": 13.31, "distance_to_its_periodic_image_ang": 11.0, "atoms_from_its_middle_ang": ["W -0.76 -1.21 -0.02", "W 1.41 -0.05 0.06", "W -0.66 1.26 -0.04"], "nearest_slab_atoms_ang": ["N -0.20 2.40 -1.56", "N -2.01 -1.44 -1.54", "N 2.17 -0.95 -1.53", "Si 1.09 -2.31 -1.42", "Si -2.56 0.20 -1.41", "Si 1.51 2.08 -1.43", "Si -1.20 2.44 -2.96", "Si -1.52 -2.27 -2.96", "N -2.19 1.01 -2.94", "Si 2.73 -0.18 -2.97", "N 0.22 -2.41 -2.95"]}, "heaped": {"shape": "planar", "raised_atoms": 1, "distances_between_neighbours_ang": [2.31, 2.37, 2.65], "each_atom's_nearest_in_the_slab_ang": ["N 1.94", "N 2.05, N 2.18, Si 2.35", "Si 2.42, N 2.66"], "heights_over_the_clean_slab's_highest_atom_but_H_ang": [1.15, -0.33, 1.61], "largest_move_of_a_slab_atom_but_H_ang": 0.52, "bader_charge_e": 1.93, "atoms'_Hirshfeld_moments_muB": [0.0, 0.0, 0.0], "moment_of_the_cell_muB": 0.0, "highest_filled_and_lowest_empty_level_on_the_mesh_from_the_vacuum_eV": [-4.44, -3.2], "binding_within_the_cluster_lifted_off_and_frozen_eV": 7.4, "binding_of_that_frozen_cluster_to_the_slab_eV": 12.19, "distance_to_its_periodic_image_ang": 11.1, "atoms_from_its_middle_ang": ["W 1.38 0.31 0.34", "W -0.81 0.51 -1.14", "W -0.57 -0.82 0.80"], "nearest_slab_atoms_ang": ["N 2.01 -0.80 -1.13", "N -0.63 2.55 -1.13", "N -2.41 -0.98 -1.11", "Si -3.15 0.57 -0.99", "N -2.59 1.36 -2.53", "Si 0.72 -1.97 -0.89", "Si 1.07 2.46 -0.85", "N -0.20 -1.87 -2.46", "Si -1.59 2.85 -2.50", "Si -1.98 -1.89 -2.48", "N 1.57 1.71 -2.49", "Si 2.36 0.15 -2.53"]}}, "lone_adatom": {"binding_against_the_free_atom_eV": {"r²SCAN+rVV10": 6.69, "PBEsol": 7.42, "rev-vdW-DF2": 7.06}, "in_r²SCAN+rVV10": {"each_atom's_nearest_in_the_slab_ang": ["N 1.95, N 2.17"], "heights_over_the_clean_slab's_highest_atom_but_H_ang": [0.36], "largest_move_of_a_slab_atom_but_H_ang": 0.5, "bader_charge_e": 1.35, "atoms'_Hirshfeld_moments_muB": [1.9], "moment_of_the_cell_muB": 2.0, "highest_filled_and_lowest_empty_level_on_the_mesh_from_the_vacuum_eV": [-5.41, -3.82]}}, "free_atom's_unpaired_electrons": {"r²SCAN+rVV10": 6.0, "PBEsol": 6.0, "rev-vdW-DF2": 6.0, "HSE06+D3(BJ)": 6.0}, "bulk_metal_cohesive_energy_eV": {"r²SCAN+rVV10": 8.35, "PBEsol": 9.14, "rev-vdW-DF2": 8.73}, "clean_slab_in_r²SCAN+rVV10": {"band_edges_from_the_vacuum_on_a_3x3_mesh_through_Gamma_eV": [-6.19, -3.34]}, "other_runs": "Those of the lone adatom, the clean slab and the other references are in this pair's record of two atoms, and each smaller cluster's in its own.", "notes_on_the_results": {"doubts": ["An atom of the heaped cluster of 2 lies 1.3 Å below the slab's highest atom but H, and so in the surface or a hollow of it.", "The lone adatom is only metastable. A separate search found one that stretches or opens a bond of the surface, and is more strongly bound by 0.38 eV in PBEsol (5% of its binding), 0.36 eV in rev-vdW-DF2 (5% of its binding) and 0.36 eV in r²SCAN+rVV10 (5% of its binding).", "With 2 W a reacted structure lies lower in r²SCAN+rVV10, so the intact ones that the energies use are only metastable."]}, "run_times": ["relaxations with a learned potential, and not DFT, 4 runs (126 atoms): 1 to 16 s each on one shared H100.", "search for a cluster's structures on the learned potential PET-MAD-S v1.6.0 (126 atoms): 1,376 s on 8 vCPUs (AMD EPYC).", "search for a cluster's structures on the learned potential PET-OMat-S v1.0.0 (126 atoms): 731 s on 8 vCPUs (AMD EPYC).", "r²SCAN+rVV10 points of a first look at a cluster, in the DFT code, 6 runs (126 atoms): 193 to 563 s each on 8 vCPUs (AMD EPYC, Intel Xeon).", "r²SCAN+rVV10 points of a first look at a cluster (first steps chosen on PET-MAD-S v1.6.0, corrected to them), in the DFT code, 4 runs (126 atoms): 215 to 759 s each on 8 vCPUs (AMD EPYC, Intel Xeon).", "r²SCAN+rVV10 points of a first look at a cluster (first steps chosen on PET-OMat-S v1.0.0, corrected to them), in the DFT code, 2 runs (126 atoms): 429 to 524 s each on 8 vCPUs (AMD EPYC, Intel Xeon).", "r²SCAN+rVV10 points that relax a cluster (first steps chosen on PET-MAD-S v1.6.0, corrected to them), in the DFT code, 2 runs (126 atoms): 153 to 327 s each on 8 vCPUs (Intel Xeon).", "r²SCAN+rVV10 points that relax a cluster, in the DFT code (126 atoms): 184 s on 8 vCPUs (AMD EPYC).", "r²SCAN+rVV10 points that relax a cluster (first steps chosen on PET-OMat-S v1.0.0, corrected to them), in the DFT code (126 atoms): 141 s on 8 vCPUs (AMD EPYC).", "r²SCAN+rVV10 points that relax a cluster, with the search for lower states (first steps chosen on PET-MAD-S v1.6.0, corrected to them), in the DFT code, 2 runs (126 atoms): 330 to 530 s each on 16 vCPUs (AMD EPYC, Intel Xeon).", "r²SCAN+rVV10 points that relax a cluster, with the search for lower states, in the DFT code (126 atoms): 520 s on 16 vCPUs (AMD EPYC).", "PBEsol points that relax a cluster, with the search for lower states (first steps chosen on PET-MAD-S v1.6.0, corrected to them), in the DFT code, 2 runs (126 atoms): 220 to 436 s each on 16 vCPUs (AMD EPYC).", "rev-vdW-DF2 points that relax a cluster, with the search for lower states (first steps chosen on PET-MAD-S v1.6.0, corrected to them), in the DFT code, 2 runs (126 atoms): 367 to 549 s each on 16 vCPUs (AMD EPYC, Intel Xeon).", "r²SCAN+rVV10 single points of a cluster lifted off its slab, with the search for lower states, in the DFT code, 2 runs (3 atoms): 186 to 792 s each on 8 vCPUs (AMD EPYC, Intel Xeon)."]}